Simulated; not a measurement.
{"material": "P-6m2 NbN(10-10) on P6₃mc AlN(10-10)", "family": "metals on semiconductors and insulators", "design": {"substrate": "AlN", "film": "NbN P-6m2", "fit": 1}, "method": "One abrupt interface between two stoichiometric slabs in vacuum, at 0 K, with the film strained to the substrate. Indices are on the axes of each space group's standard setting. Each crystal was relaxed beforehand in r²SCAN+rVV10 in VASP. The learned potential PET-MAD ranked its faces and endings, and with D3 chose the arrangement, and but for magnetic metals and some other magnets set the film's thinning and inner displacements and each slab's far face, which DFT holds as they are. r²SCAN+rVV10 in our DFT code (PAW, 480 eV, dipole correction) relaxed up to 6 Å on each side of the interface, and the same atoms of each slab alone, for up to three pairs of endings. The values are those of the pair with the highest work of separation less the cost of its two cuts, which is the potential's less what the bare slabs gain in DFT. Band edges are those of the unstrained bulk crystals in HSE06, plus any spin–orbit shift from r²SCAN in VASP, lined up by the atoms' potentials in each slab's middle, and followed to the interface along any field there.", "check_against_measurements": {"summary": "The barriers were compared with published measurements on 249 pairs, whatever face was measured and with a pair's two barriers related by its measured gap, and were 0.45 eV off for electrons and 0.53 for holes (root mean square), with the largest misses on wide gaps. Their differences between two substrates under one metal beat predicting none, though for electrons only narrowly without the gaps of over 5 eV, but those between two metals on one substrate didn't: they were 0.44 eV off against 0.38, though 70% of those measured at 0.2 eV or more had the right sign. The works were compared with those of 62 pairs, mostly from liquid drops on ceramics or glass and then raised by 28% (the median by which the solid metals' calculated surface energies exceed their liquids' measured surface tensions), and were 0.76 J/m² too high on average, most of all on nitrides, SiC and diamond, and their differences were worse than predicting none (1.04 against 0.54 J/m²). The dipole is unchecked. Where two metals' barriers were calculated to differ by 0.65 eV or more, the measured difference was typically a third of that, so a ranking of metals is the calculation's, and may not hold in real contacts. The 25 electron barriers that were calculated at 0.6 eV or less, with 1.5 eV or more for holes, were 0.5 eV too low on average. About a fifth of the library was added after this comparison: most of its magnets, ordered alloys and semimetals, every crystal of over 24 atoms, and those with Pr, Nd or a noble gas. Eleven electron barriers with those metals, seven of them Cr's, were then 0.77 eV off, or 0.43 without Cr on BN, which was 2.2 eV too low. Three more were stopped unfinished.", "properties": {"electron barrier": {"bar": "missed, with an error in a change of substrate of 0.63 eV, against a bar of 0.40 and 1.31 for predicting no change", "least_change_taken_as_resolved": "0.65 eV"}, "hole barrier": {"bar": "missed, with an error in a change of substrate of 0.80 eV, against a bar of 0.40 and 1.71 for predicting no change", "least_change_taken_as_resolved": "0.8 eV"}}, "failed": {"a barrier's change between two metals on one substrate": "an error of 0.44 eV, against a bar of 0.40 and 0.38 for predicting no change", "work of separation": "an error in a change of 1.04 J/m², against a bar of 0.45 and 0.54 for predicting no change"}}, "warnings": ["Nothing tests how far the two crystals would react in time, or whether this interface could be grown. Other faces, endings or oxygen contents can give very different values."], "caution": "Some of these results are doubtful; see the notes after them.", "substrate": {"formula": "AlN", "space_group": "P6_3mc", "lattice_lengths_A": [3.102, 3.102, 4.972], "face": "(10-10)", "cells_in_the_ending": 1, "outer_planes_before_relaxing": "AlN, AlN at 0.9 Å, AlN at 2.7 Å", "on_the_relaxed_bare_face": "each element's outermost atom lies at a depth of 0.0 Å for N and 0.2 Å for Al", "hse06_gap_eV": 5.64, "r2scan_rvv10_gap_without_spin_orbit_coupling_eV": 4.88, "spin_orbit_coupling_included": false, "bare_ionisation_energy_eV": 6.85, "bare_electron_affinity_eV": 1.21}, "film": {"formula": "NbN", "space_group": "P-6m2", "lattice_lengths_A": [2.948, 2.948, 2.873], "face": "(10-10)", "cells_in_the_ending": 1, "outer_planes_before_relaxing": "N, Nb at 0.9 Å, N at 2.6 Å", "on_the_relaxed_bare_face": "each element's outermost atom lies at a depth of 0.0 Å for N and 0.6 Å for Nb", "note": "The lattice lengths are the unstrained crystal's, and the bare levels the strained film's.", "bare_work_function_eV": 5.58}, "fit": "11 cells of NbN(10-10) on 6 of AlN(10-10), with [1-21-1] along [1-210], in 92.5 Å² and 278 atoms; the film is strained by +0.5% and −1.2% in the plane and +0.2% along its normal", "values": {"electron_barrier_eV": 3.73, "hole_barrier_eV": 1.91, "work_of_separation_J_per_m2": 1.35, "shortest_distance_across_A": 1.54, "interface_dipole_eV": 0.64}, "standard_errors": {}, "definitions": {"electron_barrier_eV": "The substrate's conduction edge less the Fermi level.", "hole_barrier_eV": "The Fermi level less the substrate's valence edge.", "work_of_separation_J_per_m2": "The energy to part the interface into two relaxed slabs, with the film still strained.", "shortest_distance_across_A": "The shortest distance between an atom of the substrate and one of the film.", "interface_dipole_eV": "How far joining raises the film's levels against the substrate's, from where a common vacuum level puts them."}, "search": ["the learned potential PET-MAD, with D3's dispersion, relaxed 32 placings, and has a work of separation of 1.47 J/m² for this one", "AlN ends, before relaxing and in one cell of its face, in AlN, AlN at 0.9 Å, AlN at 2.7 Å", "NbN ends, before relaxing and in one cell of its face, in N, Nb at 0.9 Å, N at 2.6 Å"], "other_endings": [], "bonding": "shortest distance across 1.54 Å (N–N, the film's atom first); contacts within 1.17 times their covalent radii and 0.7 Å of both atoms' shortest: N–N 1.1 per nm² at 1.54 Å, N–Al 6.5 per nm² at 1.97–2.13 Å, Nb–N 2.2 per nm² at 2.33–2.38 Å", "structure": {"cell_A": [[-9.305, 0.0, 0.0], [-3.102, -9.944, 0.0], [0.0, 0.0, 43.2]], "symbols": "Al N Al N Al N Al N Al N Al N Al N Al N Al N Al N Al N Al N Al N Al N Al N Al N Al N Al N Al N Al N Al N Al N Al N Al N Al N Al N Al N Al N Al N Al N Al N Al N Al N Al N Al N Al N Al N Al N Al N Al N Al N Al N Al N Al N Al N Al N Al N Al N Al N Al N Al N Al N Al N Al N Al N Al N Al N Al N Al N Al N Al N Al N Al N Al N Al N Al N Al N Al N Al N Al N Al N Al N Al N Al N Al N Al N Al N Al N Al N Al N Al N Al N Al N Al N Nb N Nb N Nb N Nb N Nb N Nb N Nb N Nb N Nb N Nb N Nb N Nb N Nb N Nb N Nb N Nb N Nb N Nb N Nb N Nb N Nb N Nb N Nb N Nb N Nb N Nb N Nb N Nb N Nb N Nb N Nb N Nb N Nb N Nb N Nb N Nb N Nb N Nb N Nb N Nb N Nb N Nb N Nb N Nb N Nb N Nb N Nb N Nb N Nb N Nb N Nb N Nb N Nb N Nb N Nb N", "substrate_atoms": 168, "positions_from_the_learned_potential_A": [[-6.21, -0.13, 6.86], [-6.2, -1.88, 6.67], [-7.75, -2.47, 7.43], [-7.76, -4.37, 7.5], [-7.76, -0.02, 9.34], [-7.76, -1.91, 9.31], [-9.31, -2.48, 10.19], [-9.31, -4.39, 10.19], [-6.2, -0.01, 11.99], [-6.2, -1.91, 11.99], [-7.75, -2.49, 12.88], [-7.75, -4.39, 12.88], [-7.75, -0.01, 14.67], [-7.75, -1.91, 14.67], [-9.3, -2.49, 15.57], [-9.3, -4.39, 15.57], [-6.2, -0.01, 17.36], [-6.2, -1.91, 17.36], [-7.75, -2.49, 18.26], [-7.75, -4.39, 18.26], [-7.77, -0.01, 20.05], [-7.79, -1.9, 20.06], [-9.36, -2.48, 20.93], [-9.25, -4.38, 20.94], [-6.17, -0.09, 22.7], [-6.29, -1.97, 22.8], [-7.97, -2.41, 23.6], [-7.76, -4.33, 23.79], [-3.1, -0.13, 6.86], [-3.1, -1.88, 6.67], [-4.65, -2.47, 7.43], [-4.65, -4.37, 7.5], [-4.65, -0.02, 9.34], [-4.65, -1.91, 9.31], [-6.2, -2.48, 10.19], [-6.2, -4.39, 10.19], [-3.1, -0.01, 11.99], [-3.1, -1.91, 11.99], [-4.65, -2.49, 12.88], [-4.65, -4.39, 12.88], [-4.65, -0.01, 14.67], [-4.65, -1.91, 14.67], [-6.2, -2.49, 15.57], [-6.2, -4.39, 15.57], [-3.1, -0.01, 17.36], [-3.1, -1.91, 17.36], [-4.65, -2.49, 18.26], [-4.65, -4.39, 18.26], [-4.65, -0.01, 20.04], [-4.69, -1.91, 20.06], [-6.24, -2.5, 20.93], [-6.24, -4.37, 20.9], [-6.21, -9.89, 22.82], [-3.26, -1.85, 22.83], [-4.75, -2.76, 23.61], [-4.58, -4.52, 23.33], [-6.21, -5.11, 6.86], [-6.2, -6.86, 6.67], [-7.75, -7.44, 7.43], [-7.76, -9.34, 7.5], [-7.76, -4.99, 9.34], [-7.76, -6.88, 9.31], [-9.31, -7.45, 10.19], [-9.31, -9.36, 10.19], [-6.2, -4.98, 11.99], [-6.2, -6.88, 11.99], [-7.75, -7.47, 12.88], [-7.75, -9.36, 12.88], [-7.75, -4.98, 14.67], [-7.75, -6.88, 14.67], [-9.3, -7.47, 15.57], [-9.3, -9.36, 15.57], [-6.2, -4.98, 17.36], [-6.2, -6.88, 17.36], [-7.75, -7.47, 18.26], [-7.75, -9.36, 18.26], [-7.75, -4.99, 20.02], [-7.73, -6.89, 20.04], [-9.26, -7.47, 20.93], [-9.3, -9.38, 20.96], [-6.17, -4.95, 22.67], [-6.13, -6.8, 22.66], [-7.58, -7.38, 23.55], [-7.82, -9.24, 23.63], [-9.31, -0.13, 6.86], [-9.31, -1.88, 6.67], [-1.55, -2.47, 7.43], [-1.55, -4.37, 7.5], [-1.55, -0.02, 9.34], [-1.55, -1.91, 9.31], [-3.1, -2.48, 10.19], [-3.1, -4.39, 10.19], [-9.3, -0.01, 11.99], [-9.3, -1.91, 11.99], [-1.55, -2.49, 12.88], [-1.55, -4.39, 12.88], [-1.55, -0.01, 14.67], [-1.55, -1.91, 14.67], [-3.1, -2.49, 15.57], [-3.1, -4.39, 15.57], [-9.3, -0.01, 17.36], [-9.3, -1.91, 17.36], [-1.55, -2.49, 18.26], [-1.55, -4.39, 18.26], [-1.57, -0.01, 20.05], [-1.59, -1.9, 20.05], [-3.14, -2.49, 20.97], [-3.08, -4.38, 20.85], [-3.25, -9.87, 22.72], [-9.48, -1.83, 22.72], [-1.72, -2.57, 23.6], [-1.53, -4.32, 23.39], [-3.1, -5.11, 6.86], [-3.1, -6.86, 6.67], [-4.65, -7.44, 7.43], [-4.65, -9.34, 7.5], [-4.65, -4.99, 9.34], [-4.65, -6.88, 9.31], [-6.2, -7.45, 10.19], [-6.2, -9.36, 10.19], [-3.1, -4.98, 11.99], [-3.1, -6.88, 11.99], [-4.65, -7.47, 12.88], [-4.65, -9.36, 12.88], [-4.65, -4.98, 14.67], [-4.65, -6.88, 14.67], [-6.2, -7.47, 15.57], [-6.2, -9.36, 15.57], [-3.1, -4.98, 17.36], [-3.1, -6.88, 17.36], [-4.65, -7.47, 18.26], [-4.65, -9.36, 18.26], [-4.65, -4.97, 20.04], [-4.62, -6.87, 20.05], [-6.16, -7.48, 20.92], [-6.22, -9.38, 20.96], [-3.0, -5.01, 22.62], [-2.89, -6.91, 22.74], [-4.52, -7.24, 23.57], [-4.71, -9.09, 23.54], [-9.31, -5.11, 6.86], [-9.31, -6.86, 6.67], [-10.86, -7.44, 7.43], [-10.86, -9.34, 7.5], [-10.86, -4.99, 9.34], [-10.86, -6.88, 9.31], [-3.1, -7.45, 10.19], [-3.1, -9.36, 10.19], [-9.3, -4.98, 11.99], [-9.3, -6.88, 11.99], [-10.86, -7.47, 12.88], [-10.86, -9.36, 12.88], [-10.86, -4.98, 14.67], [-10.86, -6.88, 14.67], [-3.1, -7.47, 15.57], [-3.1, -9.36, 15.57], [-9.3, -4.98, 17.36], [-9.3, -6.88, 17.36], [-10.86, -7.47, 18.26], [-10.86, -9.36, 18.26], [-10.82, -4.97, 20.03], [-10.81, -6.88, 20.05], [-3.05, -7.48, 20.93], [-3.11, -9.36, 20.92], [-9.32, -4.97, 22.73], [-9.18, -6.84, 22.75], [-10.66, -7.55, 23.6], [-10.87, -9.48, 23.53], [-3.16, -4.55, 36.53], [-10.63, -5.45, 35.69], [-1.75, -4.1, 34.0], [-9.22, -5.0, 33.14], [-3.16, -4.55, 31.43], [-10.63, -5.45, 30.58], [-1.74, -4.1, 28.86], [-9.21, -4.99, 28.01], [-9.67, -3.68, 26.25], [-10.64, -5.52, 25.7], [-5.98, -5.45, 36.53], [-4.15, -6.36, 35.69], [-4.57, -5.0, 34.0], [-2.74, -5.91, 33.14], [-5.98, -5.45, 31.43], [-4.14, -6.36, 30.58], [-4.58, -5.01, 28.84], [-2.76, -5.88, 28.04], [-3.15, -4.56, 26.23], [-4.18, -6.46, 25.49], [-8.8, -6.36, 36.53], [-6.97, -7.26, 35.69], [-7.39, -5.91, 34.0], [-5.56, -6.81, 33.14], [-8.8, -6.36, 31.43], [-6.96, -7.26, 30.58], [-7.39, -5.92, 28.84], [-5.57, -6.82, 27.96], [-5.96, -5.44, 26.21], [-6.99, -7.21, 25.43], [-2.31, -7.26, 36.53], [-9.79, -8.17, 35.69], [-10.21, -6.81, 34.0], [-8.38, -7.71, 33.14], [-2.31, -7.26, 31.43], [-9.78, -8.17, 30.58], [-10.2, -6.81, 28.88], [-8.39, -7.7, 28.02], [-8.83, -6.37, 26.31], [-9.85, -8.03, 25.49], [-5.13, -8.16, 36.53], [-3.3, -9.07, 35.69], [-3.72, -7.71, 34.0], [-11.2, -8.62, 33.14], [-5.13, -8.17, 31.43], [-3.3, -9.07, 30.58], [-3.73, -7.72, 28.88], [-11.19, -8.56, 28.12], [-2.32, -7.27, 26.42], [-3.25, -9.09, 25.82], [-7.95, -9.07, 36.53], [-3.02, -0.03, 35.69], [-6.54, -8.62, 34.0], [-4.71, -9.52, 33.14], [-7.95, -9.07, 31.43], [-3.02, -0.03, 30.58], [-6.57, -8.62, 28.85], [-4.7, -9.53, 28.06], [-5.12, -8.21, 26.28], [-2.99, -0.09, 25.76], [-7.67, -0.03, 36.53], [-5.84, -0.93, 35.69], [-9.36, -9.52, 34.0], [-4.43, -0.48, 33.14], [-7.67, -0.03, 31.43], [-5.84, -0.93, 30.58], [-9.37, -9.52, 28.84], [-4.43, -0.52, 28.12], [-7.88, -9.17, 25.68], [-5.85, -0.94, 25.67], [-1.19, -0.93, 36.53], [-8.66, -1.84, 35.69], [-9.08, -0.48, 34.0], [-7.25, -1.39, 33.14], [-1.19, -0.94, 31.43], [-8.66, -1.84, 30.58], [-9.05, -0.48, 28.87], [-7.24, -1.42, 28.1], [-10.83, -9.89, 25.48], [-8.6, -1.9, 25.42], [-4.01, -1.84, 36.53], [-2.17, -2.74, 35.69], [-2.6, -1.39, 34.0], [-0.76, -2.29, 33.14], [-4.01, -1.84, 31.43], [-2.17, -2.74, 30.58], [-2.59, -1.39, 28.89], [-0.74, -2.29, 28.0], [-1.19, -0.93, 26.33], [-2.14, -2.69, 25.56], [-6.82, -2.74, 36.53], [-4.99, -3.65, 35.69], [-5.42, -2.29, 34.0], [-3.58, -3.2, 33.14], [-6.83, -2.74, 31.43], [-4.99, -3.65, 30.58], [-5.42, -2.3, 28.89], [-3.57, -3.22, 28.03], [-4.0, -1.8, 26.42], [-5.0, -3.48, 25.61], [-9.64, -3.64, 36.53], [-7.81, -4.55, 35.69], [-8.24, -3.2, 34.0], [-6.4, -4.1, 33.14], [-9.65, -3.65, 31.43], [-7.81, -4.55, 30.58], [-8.23, -3.19, 28.86], [-6.4, -4.12, 27.99], [-6.81, -2.67, 26.37], [-7.8, -4.53, 25.37]], "relaxed_positions_A": [[-6.21, -0.13, 6.86], [-6.2, -1.88, 6.67], [-7.75, -2.47, 7.43], [-7.76, -4.37, 7.5], [-7.76, -0.02, 9.34], [-7.76, -1.91, 9.31], [-9.31, -2.48, 10.19], [-9.31, -4.39, 10.19], [-6.2, -0.01, 11.99], [-6.2, -1.91, 11.99], [-7.75, -2.49, 12.88], [-7.75, -4.39, 12.88], [-7.75, -0.01, 14.67], [-7.75, -1.91, 14.67], [-9.3, -2.49, 15.57], [-9.3, -4.39, 15.57], [-6.2, -0.01, 17.36], [-6.2, -1.91, 17.36], [-7.75, -2.49, 18.26], [-7.75, -4.39, 18.26], [-7.76, 0.0, 20.07], [-7.79, -1.89, 20.05], [-9.36, -2.47, 20.94], [-9.26, -4.37, 20.96], [-6.16, -0.09, 22.81], [-6.28, -1.99, 22.77], [-7.96, -2.26, 23.59], [-7.77, -4.26, 23.81], [-3.1, -0.13, 6.86], [-3.1, -1.88, 6.67], [-4.65, -2.47, 7.43], [-4.65, -4.37, 7.5], [-4.65, -0.02, 9.34], [-4.65, -1.91, 9.31], [-6.2, -2.48, 10.19], [-6.2, -4.39, 10.19], [-3.1, -0.01, 11.99], [-3.1, -1.91, 11.99], [-4.65, -2.49, 12.88], [-4.65, -4.39, 12.88], [-4.65, -0.01, 14.67], [-4.65, -1.91, 14.67], [-6.2, -2.49, 15.57], [-6.2, -4.39, 15.57], [-3.1, -0.01, 17.36], [-3.1, -1.91, 17.36], [-4.65, -2.49, 18.26], [-4.65, -4.39, 18.26], [-4.66, -0.01, 20.06], [-4.69, -1.91, 20.05], [-6.25, -2.5, 20.93], [-6.24, -4.37, 20.9], [-6.25, -9.89, 22.87], [-3.29, -1.86, 22.81], [-4.77, -2.79, 23.58], [-4.6, -4.59, 23.33], [-6.21, -5.11, 6.86], [-6.2, -6.86, 6.67], [-7.75, -7.44, 7.43], [-7.76, -9.34, 7.5], [-7.76, -4.99, 9.34], [-7.76, -6.88, 9.31], [-9.31, -7.45, 10.19], [-9.31, -9.36, 10.19], [-6.2, -4.98, 11.99], [-6.2, -6.88, 11.99], [-7.75, -7.47, 12.88], [-7.75, -9.36, 12.88], [-7.75, -4.98, 14.67], [-7.75, -6.88, 14.67], [-9.3, -7.47, 15.57], [-9.3, -9.36, 15.57], [-6.2, -4.98, 17.36], [-6.2, -6.88, 17.36], [-7.75, -7.47, 18.26], [-7.75, -9.36, 18.26], [-7.76, -4.99, 20.03], [-7.73, -6.89, 20.04], [-9.26, -7.48, 20.95], [-9.3, -9.38, 21.0], [-6.22, -4.97, 22.66], [-6.15, -6.81, 22.65], [-7.59, -7.46, 23.55], [-7.82, -9.26, 23.69], [-9.31, -0.13, 6.86], [-9.31, -1.88, 6.67], [-1.55, -2.47, 7.43], [-1.55, -4.37, 7.5], [-1.55, -0.02, 9.34], [-1.55, -1.91, 9.31], [-3.1, -2.48, 10.19], [-3.1, -4.39, 10.19], [-9.3, -0.01, 11.99], [-9.3, -1.91, 11.99], [-1.55, -2.49, 12.88], [-1.55, -4.39, 12.88], [-1.55, -0.01, 14.67], [-1.55, -1.91, 14.67], [-3.1, -2.49, 15.57], [-3.1, -4.39, 15.57], [-9.3, -0.01, 17.36], [-9.3, -1.91, 17.36], [-1.55, -2.49, 18.26], [-1.55, -4.39, 18.26], [-1.57, -0.0, 20.07], [-1.6, -1.9, 20.05], [-3.15, -2.49, 20.96], [-3.08, -4.38, 20.86], [-3.19, -9.85, 22.78], [-9.51, -1.81, 22.71], [-1.73, -2.54, 23.54], [-1.56, -4.3, 23.41], [-3.1, -5.11, 6.86], [-3.1, -6.86, 6.67], [-4.65, -7.44, 7.43], [-4.65, -9.34, 7.5], [-4.65, -4.99, 9.34], [-4.65, -6.88, 9.31], [-6.2, -7.45, 10.19], [-6.2, -9.36, 10.19], [-3.1, -4.98, 11.99], [-3.1, -6.88, 11.99], [-4.65, -7.47, 12.88], [-4.65, -9.36, 12.88], [-4.65, -4.98, 14.67], [-4.65, -6.88, 14.67], [-6.2, -7.47, 15.57], [-6.2, -9.36, 15.57], [-3.1, -4.98, 17.36], [-3.1, -6.88, 17.36], [-4.65, -7.47, 18.26], [-4.65, -9.36, 18.26], [-4.65, -4.98, 20.05], [-4.61, -6.88, 20.05], [-6.17, -7.49, 20.91], [-6.22, -9.38, 20.98], [-3.0, -5.04, 22.63], [-2.86, -6.93, 22.74], [-4.52, -7.22, 23.52], [-4.71, -9.09, 23.56], [-9.31, -5.11, 6.86], [-9.31, -6.86, 6.67], [-10.86, -7.44, 7.43], [-10.86, -9.34, 7.5], [-10.86, -4.99, 9.34], [-10.86, -6.88, 9.31], [-3.1, -7.45, 10.19], [-3.1, -9.36, 10.19], [-9.3, -4.98, 11.99], [-9.3, -6.88, 11.99], [-10.86, -7.47, 12.88], [-10.86, -9.36, 12.88], [-10.86, -4.98, 14.67], [-10.86, -6.88, 14.67], [-3.1, -7.47, 15.57], [-3.1, -9.36, 15.57], [-9.3, -4.98, 17.36], [-9.3, -6.88, 17.36], [-10.86, -7.47, 18.26], [-10.86, -9.36, 18.26], [-10.83, -4.97, 20.04], [-10.8, -6.87, 20.05], [-3.04, -7.48, 20.93], [-3.11, -9.36, 20.94], [-9.33, -4.96, 22.76], [-9.18, -6.83, 22.77], [-10.61, -7.7, 23.6], [-10.85, -9.56, 23.64], [-3.13, -4.49, 36.44], [-10.61, -5.39, 35.6], [-1.73, -4.04, 33.91], [-9.2, -4.94, 33.05], [-3.14, -4.49, 31.34], [-10.6, -5.39, 30.49], [-1.72, -4.03, 28.77], [-9.18, -4.93, 27.93], [-9.63, -3.61, 26.19], [-10.59, -5.44, 25.7], [-5.95, -5.39, 36.44], [-4.12, -6.3, 35.6], [-4.55, -4.94, 33.91], [-2.71, -5.84, 33.05], [-5.95, -5.39, 31.34], [-4.12, -6.3, 30.49], [-4.55, -4.94, 28.75], [-2.74, -5.83, 27.95], [-3.12, -4.5, 26.12], [-4.17, -6.4, 25.46], [-8.77, -6.29, 36.44], [-6.94, -7.2, 35.6], [-7.37, -5.84, 33.91], [-5.53, -6.75, 33.05], [-8.77, -6.3, 31.34], [-6.94, -7.2, 30.49], [-7.36, -5.85, 28.76], [-5.55, -6.76, 27.88], [-5.93, -5.39, 26.12], [-7.0, -7.16, 25.41], [-2.29, -7.2, 36.44], [-9.76, -8.1, 35.6], [-10.18, -6.75, 33.91], [-8.35, -7.65, 33.05], [-2.29, -7.2, 31.34], [-9.76, -8.1, 30.49], [-10.17, -6.74, 28.8], [-8.36, -7.66, 27.9], [-8.82, -6.3, 26.23], [-9.87, -7.97, 25.49], [-5.11, -8.1, 36.44], [-3.28, -9.01, 35.6], [-3.7, -7.65, 33.91], [-11.17, -8.56, 33.05], [-5.11, -8.1, 31.34], [-3.27, -9.01, 30.49], [-3.71, -7.65, 28.8], [-11.16, -8.54, 27.98], [-2.34, -7.2, 26.32], [-3.28, -8.97, 25.76], [-7.93, -9.01, 36.44], [-2.99, 0.03, 35.6], [-6.52, -8.56, 33.91], [-4.69, -9.46, 33.05], [-7.93, -9.01, 31.34], [-2.99, 0.03, 30.49], [-6.53, -8.56, 28.77], [-4.69, -9.47, 27.98], [-5.13, -8.17, 26.19], [-2.97, -0.06, 25.72], [-7.65, 0.03, 36.44], [-5.81, -0.87, 35.6], [-9.34, -9.46, 33.91], [-4.4, -0.42, 33.05], [-7.65, 0.03, 31.34], [-5.81, -0.87, 30.49], [-9.34, -9.46, 28.75], [-4.41, -0.42, 27.98], [-7.93, -9.07, 26.01], [-5.77, -0.96, 25.62], [-1.16, -0.87, 36.44], [-8.63, -1.78, 35.6], [-9.06, -0.42, 33.91], [-7.22, -1.32, 33.05], [-1.16, -0.87, 31.34], [-8.63, -1.78, 30.49], [-9.04, -0.41, 28.78], [-7.22, -1.32, 27.94], [-10.74, -9.88, 25.99], [-8.54, -1.85, 25.43], [-3.98, -1.77, 36.44], [-2.15, -2.68, 35.6], [-2.57, -1.32, 33.91], [-0.74, -2.23, 33.05], [-3.98, -1.78, 31.34], [-2.15, -2.68, 30.49], [-2.56, -1.32, 28.81], [-0.71, -2.22, 27.91], [-1.13, -0.84, 26.23], [-2.08, -2.62, 25.52], [-6.8, -2.68, 36.44], [-4.97, -3.58, 35.6], [-5.39, -2.23, 33.91], [-3.56, -3.13, 33.05], [-6.8, -2.68, 31.34], [-4.96, -3.58, 30.49], [-5.39, -2.23, 28.81], [-3.54, -3.15, 27.93], [-3.95, -1.74, 26.31], [-4.96, -3.44, 25.53], [-9.62, -3.58, 36.44], [-7.79, -4.49, 35.6], [-8.21, -3.13, 33.91], [-6.38, -4.04, 33.05], [-9.62, -3.58, 31.34], [-7.78, -4.49, 30.49], [-8.2, -3.13, 28.78], [-6.37, -4.05, 27.9], [-6.75, -2.64, 26.28], [-7.78, -4.48, 25.34]], "largest_force_eV_per_A": 0.051}, "notes_on_the_results": {"known_limit": "Against measurements of liquid metals on crystals with a gap, this method's works of separation did worse than predicting no change. They are those of ideal, clean faces, and can be many times the measured ones, above all on diamond, SiC and nitrides. "}, "run_times": ["structure search with the learned potential PET-MAD and D3 (278 atoms): 541 s on 16 vCPUs (Intel Xeon).", "r²SCAN+rVV10 potentials and edges of a bulk crystal in our DFT code (4 atoms): 4 s on 16 vCPUs (AMD EPYC).", "HSE06 band edges of a bulk crystal in our DFT code (4 atoms): 8 s on 16 vCPUs (Intel Xeon).", "r²SCAN+rVV10 relaxation of a slab in our DFT code, 3 runs (110 to 278 atoms): 49 to 1,511 s each on 16 vCPUs (AMD EPYC, Intel Xeon).", "r²SCAN+rVV10 single point of a slab in our DFT code (278 atoms): 337 s on 60 vCPUs (AMD EPYC).", "r²SCAN+rVV10 single point of a slab in our DFT code, 2 runs (110 to 168 atoms): 53 to 134 s each on 16 vCPUs (AMD EPYC)."]}